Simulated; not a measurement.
{"what": "One Xe atom of 25 eV hits fluorinated monoclinic HfO₂(-111), with 18.3 F per nm², along the normal, as an ion from a plasma would", "aimed_at": "a point 0.1 Å from the highest Hf atom", "series": "Other records change one of the energy, the projectile, the angle, the aim and the surface.", "method": "Born–Oppenheimer dynamics on r²SCAN forces from plane-wave PAW DFT in VASP, at a cutoff of 400 eV, with the PAW files F_GW_new, Hf_sv_GW, O_GW_new and Xe_GW, the Γ point, Gaussian smearing of 0.08 eV and no dipole correction. Our script moved the atoms by velocity Verlet, with a varying time step. The slab was relaxed in r²SCAN, to forces of 0.04 eV/Å, and starts at rest, with no thermal or zero-point motion. The Xe arrives as a neutral atom with 25 eV far from the surface, and stands for an ion that has been neutralised on its way in. The atoms at the slab's back are on weak springs, with friction and a mass of at least 16 daltons, so that they take up the shock as a deep solid would. Atoms over 4.6 Å to the side of the first contact have a weaker friction, which takes up what would have spread sideways, unless the projectile has touched them or they're off their sites. Spin-polarised states are tried as atoms come loose. They're also tried every 70 steps while a bond is broken. From 193 fs on, up to 32 more trials come every four steps while a recoil of B, C, N, O, S, Se, Mo or W that has been torn from its bonds has no moment, or has come back with a high spin (when a lower one is tried), and up to 20 of them every ten steps while a bond is broken and there's no spin. A torn recoil counts as loose. If a trial's state is lower, and the atom or group that gains the moment is loose, that gets the difference back as motion, having been pulled back by too high a state. Otherwise the difference is lost. Whatever comes clear of the slab is taken out of the cell, and its energy is corrected for the rest of its way by calculating it and the slab apart. The run ends 60 fs after the last atom had 1 eV or was on its way out, or at a limit of time or steps. It goes on for up to 510 fs after the hardest collision while a halogen, or a projectile heavier than He, is driven in and most of the energy is potential, since it may then rebound. If a bond has changed, an atom other than H is over 2 Å from its place, or the slab has gained or lost an atom, it's then relaxed with its back held, which is a sudden quench.", "surface": "The slab was cut from the bulk crystal, with 3 trilayers, of which the lowest is held. Some of the top layer's O were each exchanged for two F, at places that were sought with the learned potential PET-MAD and ranked in r²SCAN+rVV10. That layer is an oxyfluoride, with about a quarter of the F below the surface. Its back has the same ending, which is held too. The cell is Hf₃₆O₄₈F₄₈, over 131 Å², and 10.8 Å thick. Here only 45 atoms count as its back, and the rest are free.", "known_errors": "This is one trajectory, and no yield or mean. The first collision changes smoothly with the aim and the energy, but what leaves and what damage stays can change wholly with a shift of a few tenths of an Å, as a real surface's vibrations would bring. The surface is undamaged, where one under a plasma is soon disordered. The electrons stay in their ground state, so an ion's neutralisation energy and any heating of the electrons are left out. Along the part of its path that lies no more than 1 Å outside the slab, Lindhard and Scharff's formula puts the projectile's loss to them at 0.7 eV (3% of its energy), which is only a rough guide for so slow an atom, and ignores the slab's gap, which should lessen it. The usual cells' sizes and frictions were tested with the learned potential NEP89 and a ZBL repulsion, on 780 impacts of Ar at 25 to 75 eV on 13 surfaces, against cells of about 800 to 1,500 atoms, which for the amorphous ones were wider but no deeper. The projectile's fate was the same in 97%, and the energy that it kept differed by a mean 0.4% of the impact's. Where either cell lost an atom off its top, both lost as many in about 70%. The counts of broken bonds differed by 28% of their mean. This sort of impact hasn't been checked against measurements.", "doubts": ["Some of these results are doubtful; see the notes after them."], "depths": "Depths count down from the host's top, which is the highest atom of its own elements in the slab at rest, outside any loose molecule, and are negative above that. Bonds are judged by distance.", "first_atoms_near_the_line_of_flight_in_r²SCAN": [{"atom": "F", "depth_Å": -1.78, "off_the_line_by_Å": 0.54, "bonded_to": "1 Hf", "its_shortest_bond_Å": 1.88, "Bader_charge_e": -0.63}, {"atom": "Hf", "depth_Å": 0.0, "off_the_line_by_Å": 0.1, "bonded_to": "3 O and 5 F", "its_shortest_bond_Å": 1.88, "Bader_charge_e": 2.75}, {"atom": "F", "depth_Å": 0.72, "off_the_line_by_Å": 1.97, "bonded_to": "3 Hf", "its_shortest_bond_Å": 2.18, "Bader_charge_e": -0.79}, {"atom": "O", "depth_Å": 1.71, "off_the_line_by_Å": 1.31, "bonded_to": "3 Hf", "its_shortest_bond_Å": 2.05, "Bader_charge_e": -1.29}], "outcome_in_r²SCAN": "The Xe is reflected, and keeps 1.30 eV (5.2% of its energy). Nothing else leaves within 426 fs. Once relaxed, atoms of the slab that have moved by over 1 Å: 3 F (the deepest began 0.7 Å beneath the host's top), of which 1 took a like atom's place. The furthest move is 2.68 Å. Bonds between its remaining atoms that are broken: 6 Hf–F. New ones: 4 Hf–F and 1 Hf–O (2.17 to 2.43 Å).", "the_trajectory_in_r²SCAN": {"fs": 426, "steps": 160, "the_projectile's_greatest_depth_Å": -1.66, "its_closest_approaches_Å": {"F": 1.96, "Hf": 2.18, "O": 2.53}, "what_came_clear": [{"what": "Xe", "through": "the top", "clear_after_fs": 306, "kinetic_energy_far_away_eV": 1.3, "degrees_from_the_normal": 15, "turned_by_degrees": 165, "cost_of_the_rest_of_its_way_when_taken_out_eV": 0.03}], "greatest_kinetic_energy_of_one_of_the_slab's_atoms_eV": {"O": {"in_the_trajectory": 0.54, "from_a_head-on_collision_of_two_free_atoms": 9.68}, "Hf": {"in_the_trajectory": 6.24, "from_a_head-on_collision_of_two_free_atoms": 24.42}, "F": {"in_the_trajectory": 7.47, "from_a_head-on_collision_of_two_free_atoms": 11.04}}, "where_the_energy_is_at_the_end_eV": {"the_motion_of_all_that_left": 1.3, "the_motion_of_all_that_stayed": 6.82, "potential_energy": 7.79, "taken_up_by_friction": 9.76, "lost_by_the_total's_error": -0.67}, "some_steps": {"columns": ["fs", "the projectile's depth, Å", "its kinetic energy, eV", "its nearest atom, Å", "the slab's kinetic energy, eV", "the potential energy, eV"], "rows": [[1.3, -5.35, 25.01, "F 3.61", 0.0, -0.01], [11.6, -4.73, 24.93, "F 3.00", 0.0, 0.07], [22.3, -4.08, 24.02, "F 2.39", 0.04, 0.94], [33.2, -3.46, 19.59, "F 1.99", 1.2, 4.24], [47.1, -2.8, 12.77, "F 2.23", 8.26, 4.01], [63.7, -2.14, 8.76, "Hf 2.36", 8.57, 7.76], [77.2, -1.77, 2.51, "Hf 2.18", 9.49, 13.12], [104.1, -1.7, 0.49, "F 2.56", 13.89, 10.27], [144.9, -2.03, 0.67, "F 2.39", 8.11, 15.38], [186.9, -2.5, 1.12, "F 3.18", 7.96, 13.72], [228.0, -3.03, 1.27, "F 3.29", 7.69, 12.48], [270.0, -3.59, 1.34, "F 3.50", 7.57, 11.5], [312.0, null, null, null, 9.06, 8.86], [396.0, null, null, null, 7.32, 8.12]]}}, "the_hardest_collision": {"about": "The step with the greatest force on the projectile, before anything had left. Its potential energy counts from the slab at rest and the projectile far away, and is a single point in each method on r²SCAN's structures.", "fs": 77.2, "depth_Å": -1.77, "nearest_atom": "Hf", "distance_Å": 2.18, "r²SCAN_force_eV_per_Å": 21.0, "the_projectile's_kinetic_energy_eV": 2.51, "potential_energy_eV": {"r²SCAN": 13.12, "r²SCAN+rVV10": 12.74, "PBEsol": 12.16, "RPBE": 14.04}, "the_methods'_spread": "1.88 eV, which is 8% of the impact's energy"}, "afterwards": {"about": "The slab was relaxed in r²SCAN to forces of 0.06 eV/Å, which can leave a few tenths of an eV of strain. The lasting energy is that of this slab, and of each atom or group that was taken out, relaxed and at rest, over the untouched slab's and the free projectile's. The other methods' are single points on r²SCAN's structures.", "lasting_energy_eV (negative is downhill)": {"r²SCAN": 1.32, "r²SCAN+rVV10": 1.28, "PBEsol": 1.24, "RPBE": 1.5}, "methods_on_its_sign": "they agree", "starting_places_with_no_like_atom_within_1_Å": "2 F", "the_furthest_moves_of_over_1_Å": ["F from 0.24 0.48 1.78 to 1.40 1.78 -0.26", "F from 1.21 1.55 -0.72 to 1.23 0.56 -2.23", "F from 0.81 -4.17 0.96 to -0.04 -3.69 1.42"]}, "starting_structure": {"about": "36 atoms at and beneath the first contact, relaxed in r²SCAN. All places are in Cartesian Å, with x and y from the aim, and z from the host's top. The line of flight crosses x = y = 0 at z = 0.00.", "cell": [[11.87, 0.0, 0.0], [-4.945, 11.033, 0.0], [0.0, 0.0, 24.8]], "r²SCAN_gap_on_these_k-points_eV": 5.22, "atoms": ["F 0.24 0.48 1.78", "F 3.10 1.10 1.19", "F -3.17 -2.58 1.19", "F 1.48 3.19 0.96", "F 0.81 -4.17 0.96", "F -2.21 0.02 0.89", "F 1.67 -1.21 0.64", "F -3.94 2.47 0.64", "F -1.04 2.16 0.33", "Hf -0.09 -0.03 0.00", "O -0.93 -1.87 -0.09", "Hf -3.02 -1.43 -0.29", "Hf 3.25 2.25 -0.29", "Hf 0.15 3.62 -0.48", "Hf -0.51 -3.74 -0.48", "F 1.21 1.55 -0.72", "Hf 2.80 -1.57 -0.98", "Hf -2.80 2.10 -0.98", "F 1.49 -3.29 -1.08", "F -4.12 0.39 -1.08", "F 2.15 4.07 -1.09", "O 3.69 0.29 -1.21", "O -2.58 -3.39 -1.21", "O -1.92 3.96 -1.21", "O -1.66 0.37 -1.43", "O 1.05 -0.79 -1.71", "O 0.15 3.21 -2.42", "O -3.30 -1.43 -2.73", "O 2.96 2.24 -2.73", "O -2.52 2.19 -3.08", "O 3.09 -1.49 -3.08", "O -0.92 -1.66 -3.54", "Hf -2.02 0.13 -3.55", "Hf 1.03 -1.03 -3.77", "O -0.07 0.76 -3.78", "Hf 1.22 2.31 -3.97"]}, "notes_on_the_results": {"doubts": ["The total energy rose by up to 0.67 eV (3% of the impact's energy)."]}, "run_times": ["r²SCAN relaxation in VASP (132 atoms): 1,731 s on 32 vCPUs (AMD EPYC).", "single points of a free atom or molecule in VASP, in several spin states (r²SCAN) (1 atoms): 139 s on 16 vCPUs (AMD EPYC).", "a leg of a r²SCAN trajectory in VASP, 3 runs (133 atoms): 5,011 to 7,331 s each on 32 vCPUs (AMD EPYC).", "r²SCAN relaxation in VASP, after an impact (132 atoms): 2,686 s on 32 vCPUs (AMD EPYC).", "single points in VASP (r²SCAN, r²SCAN+rVV10, PBEsol, RPBE), 3 runs (132 to 133 atoms): 383 to 527 s each on 32 vCPUs (AMD EPYC).", "single points of a free atom or molecule in VASP, in several spin states (r²SCAN, r²SCAN+rVV10, PBEsol, RPBE) (1 atoms): 111 s on 16 vCPUs (AMD EPYC).", "r²SCAN single point in VASP, with Bader's charges by critic2 (132 atoms): 262 s on 32 vCPUs (AMD EPYC)."]}